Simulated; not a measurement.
{"reaction": "Sn(C2H5)Cl3 + Zn(C2H5)2 → Sn(C2H5)2Cl2 + Zn(C2H5)Cl", "what": "Exchange of ligands in the gas: Cl on Sn changes places with C2H5 on the Zn of Zn(C2H5)2.", "about": "One reaction of two uncharged molecules in the gas. The first is a precursor for atomic layer or chemical vapour deposition, a fragment of one or the product of its earlier exchanges, and the other a co-reactant, etchant, by-product or radical that it may meet. Such reactions run where doses overlap, and are only analogues of those on a surface. The reaction was listed by rule, so the same pair may react faster in another way, and its molecules may never have been made. Each is taken as a monomer, though some, such as BH3 and many of Al's, dimerise. Formulas show which atoms are joined, and no multiple bonds.", "method": {"program": "PySCF 2.15.1, in Gaussian basis sets with density fitting. Elements beyond Kr have scalar-relativistic core potentials, and lighter ones no relativity.", "search": "The learned potential OrbMol-v2 searched each molecule's shapes, conformers and spins. It sought the path from random guesses with the bonds half made, and by drawing the free molecules together, and followed each saddle down on both sides. Isomers of one complex are taken to interconvert freely.", "structures": "The lowest few forms of each molecule and the lowest path's saddles were relaxed in ωB97X-D3(BJ), in def2-TZVP with def2-SVP on C and H. So were that path's intermediates, and the reactants' complex and the deepest one where the potential binds them by over 34 kJ/mol, in one whole spin. That functional also gave the harmonic vibrations (by finite differences), the dipoles, the Mayer bond orders and the Hirshfeld charges, whose free atoms are spherical, spin-restricted Hartree–Fock ones.", "energies": "Single points on those structures in def2-TZVPD, with no counterpoise correction. ωB97M-V is the main method, and each molecule has the spin that is lowest in it. Open shells are unrestricted, and so is a singlet saddle, pair's complex or molecule with a partly filled d shell, where ωB97X-D3(BJ) finds that lower. Those states were tested for stability only in that functional, from which the others start. The d⁰ molecules of Cr, Ru and Os were tested too, unless a doubt says otherwise, but are taken as open shells only where all four functionals prefer that by 8 kJ/mol or more, since exact exchange favours it. Other singlet molecules are restricted and untested. r²SCAN has no exact exchange, and usually puts barriers too low. Spin–orbit coupling is left out, but for the levels of free O, OH and halogen atoms, which are from separate first-order PBE0 runs in our DFT code.", "CCSD(T)": "On restricted Hartree–Fock orbitals with a frozen core, in def2-TZVPP, plus MP2's change on going to def2-QZVPP. It isn't extrapolated to a complete basis. Transition metals' outer s and p shells, and the d shells of Ga to Br and In to I, are correlated in these valence bases with no counterpoise correction, which overbinds their saddles and complexes (by up to 26 kJ/mol, or 39%, in a few tests in MP2).", "thermal_terms": "Ideal gases at 1 bar, of rigid rotors with unscaled harmonic vibrations, each in one conformer. The entropy of modes under about 100 cm⁻¹ is damped by Grimme's formula. All the methods share these terms.", "rates": "Transition-state theory from the free reactants over each saddle, with Eckart's tunnelling. That is in series with their meeting, as hard spheres 5 Å across, and with the products' parting, by detailed balance with such a meeting (or for a single product, with its falling apart at kT/h). They're forward rates, in the limit of high pressure, with any complex in a steady state. An error of 10 kJ/mol changes one eightfold at 300 °C. The shared entropies' error can be tenfold too, and isn't in the spread."}, "known_errors": ["Against measurements on small molecules, ωB97M-V missed three of our five marks. Its reaction enthalpies are off by 7 kJ/mol on average (8%) in 27 cases with no transition metal, which passed, and by 20 (24%) in 14 with one, which missed. Its 16 rates of abstraction are off threefold on average, which passed. Its 12 other rates are off twentyfold, and their changes between like cases by 106%, which missed. The worst are its only two of transition metals: Ti(NMe2)4 with NH3 is ten million times too slow, for no known reason, and Fe(CO)4 with H2, which changes spin, 20,000 times too fast. Its 20 activation energies are off by 7 kJ/mol (42%), which missed. In that order CCSD(T), which lacks that Ti case, is off by 6%, 16%, elevenfold, eightfold and 21%. Four more cases have no calculated rate. Nearly all the rates are of silanes and germanes, and none is of Mo, W, Ru, Rh or Ir, nor of an exchange between centres, a silylation, an addition to an oxo or a transfer of O.", "In 47 random cases with a rate, most of them small, a separate search from other random starts gave one over ten times higher in 1 (2%), by 300,000 times, and over ten times lower in 2.", "DFT refines only the potential's lowest saddle for a stage, unless that fails. "], "molecules": {"Sn(C2H5)Cl3": {"spin": "singlet", "reacting_bonds": ["Sn–Cl 2.30 Å, order 1.00"], "charges_e": ["Sn +0.54"], "dipole_D": 3.71, "symmetry_number": 1}, "Zn(C2H5)2": {"spin": "singlet", "reacting_bonds": ["Zn–C 1.96 Å, order 0.97"], "charges_e": ["Zn +0.48"], "dipole_D": 0.13, "symmetry_number": 2}, "Sn(C2H5)2Cl2": {"spin": "singlet", "reacting_bonds": ["Sn–C 2.12 Å, order 1.02"], "charges_e": ["Sn +0.53"], "dipole_D": 3.87, "symmetry_number": 2}, "Zn(C2H5)Cl": {"spin": "singlet", "reacting_bonds": ["Zn–Cl 2.11 Å, order 1.02"], "charges_e": ["Zn +0.50"], "dipole_D": 2.61, "symmetry_number": 1}}, "reaction_enthalpy_at_298_K_kJ_mol": {"ωB97M-V": -81.4, "PW6B95-D3(BJ)": -80.3, "PBE0-D3(BJ)": -80.5, "r²SCAN-D4": -77.5, "CCSD(T)": -80.9, "range": "3.9 kJ/mol, 5% of their mean size", "signs": "agree"}, "of_which_zero_point_kJ_mol": 3.5, "reaction_entropy_at_298_K_J_mol_K": -18.6, "ωB97M-V_reaction_free_energy_at_1_bar_kJ_mol": {"100 °C": -74.5, "200 °C": -72.7, "300 °C": -70.8, "400 °C": -69.0}, "paths": [{"whole_spin": "singlet", "tries": 208, "path": "The lowest found. A lower one may exist.", "stages": [{"saddle_between": "the reactants' complex and the products' complex, by descents on the potential, whose saddle is like this one", "imaginary_mode_cm-1": "111i", "enthalpy_over_the_free_reactants_at_298_K_kJ_mol": {"ωB97M-V": 20.0, "PW6B95-D3(BJ)": 11.5, "PBE0-D3(BJ)": 16.6, "r²SCAN-D4": 11.0, "range": "9.0 kJ/mol, 61% of their mean size", "signs": "agree"}, "of_which_zero_point_kJ_mol": 3.4, "entropy_at_298_K_J_mol_K": -204.2, "parting": ["Sn–Cl 2.37 Å, order 0.84", "Zn–C 2.02 Å, order 0.76"], "forming": ["Sn–C 2.77 Å, order 0.28", "Zn–Cl 2.80 Å, order 0.17"], "other_bonds_between_the_two": ["Cl–Zn 2.77 Å, order 0.16"], "charge_on_the_first_reactants_atoms_e": -0.01, "structure_Å": "Sn 0.00 0.00 0.00; C -1.24 1.12 1.31; H -2.21 0.61 1.31; H -0.80 1.01 2.31; C -1.36 2.59 0.89; H -2.01 3.14 1.59; H -1.79 2.68 -0.12; H -0.37 3.08 0.89; Cl -0.20 -2.13 0.89; Cl -1.15 0.37 -2.03; Cl 1.98 1.28 0.24; Zn 1.59 0.46 -2.41; C 1.86 2.02 -3.54; H 1.45 1.81 -4.54; H 2.94 2.19 -3.68; C 1.20 3.28 -2.96; H 0.11 3.15 -2.83; H 1.34 4.16 -3.61; H 1.61 3.54 -1.97; C 1.72 -1.41 -1.65; H 1.89 -1.70 -0.60; H 2.77 -1.41 -2.03; C 0.90 -2.46 -2.40; H -0.14 -2.50 -2.04; H 1.32 -3.47 -2.29; H 0.85 -2.24 -3.48"}], "lowest_complexes_found": [{"what": "the products' complex", "enthalpy_over_the_free_reactants_at_298_K_kJ_mol": {"ωB97M-V": -132.7, "PW6B95-D3(BJ)": -133.3, "PBE0-D3(BJ)": -130.9, "r²SCAN-D4": -130.8, "range": "2.5 kJ/mol, 2% of their mean size", "signs": "agree"}, "entropy_at_298_K_J_mol_K": -181.7, "parting": ["Sn–Cl 2.99 Å, order 0.22", "Zn–C 3.93 Å, order 0.00"], "forming": ["Sn–C 2.12 Å, order 1.04", "Zn–Cl 2.20 Å, order 0.76"], "other_bonds_between_the_two": ["Cl–Zn 2.48 Å, order 0.36"], "charge_on_the_first_reactants_atoms_e": -0.2}, {"what": "the reactants' complex", "enthalpy_over_the_free_reactants_at_298_K_kJ_mol": {"ωB97M-V": -26.5, "PW6B95-D3(BJ)": -29.0, "PBE0-D3(BJ)": -23.2, "r²SCAN-D4": -23.2, "range": "5.8 kJ/mol, 23% of their mean size", "signs": "agree"}, "entropy_at_298_K_J_mol_K": -187.3, "parting": ["Sn–Cl 2.31 Å, order 0.95", "Zn–C 1.97 Å, order 0.93"], "forming": ["Sn–C 3.58 Å, order 0.02", "Zn–Cl 3.02 Å, order 0.09"], "charge_on_the_first_reactants_atoms_e": 0.11}]}], "rates": {"°C": [100, 200, 300, 400], "log10_rate_constant_cm3_per_molecule_and_s": {"ωB97M-V": [-19.9, -19.2, -18.7, -18.3], "PW6B95-D3(BJ)": [-18.8, -18.3, -17.9, -17.7], "PBE0-D3(BJ)": [-19.5, -18.8, -18.4, -18.1], "r²SCAN-D4": [-18.7, -18.2, -17.9, -17.7], "range": [1.2, 1.0, 0.8, 0.6]}, "ωB97M-V_log10_chance_per_collision": [-10.3, -9.7, -9.2, -8.9], "ωB97M-V_limited_at_300_°C_by": "a saddle", "ωB97M-V_tunnelling_factor_at_the_highest_saddle": [1.0, 1.0, 1.0, 1.0]}, "run_times": ["search over shapes, conformers and spins, with the learned potential OrbMol-v2, 4 runs (9 to 17 atoms): 19 to 48 s each on 4 vCPUs (AMD EPYC, Intel Xeon).", "ωB97X-D3(BJ) relaxations and vibrations, and single points in four functionals, in PySCF, 3 runs (11 to 17 atoms): 303 to 1,387 s each on 8 vCPUs (AMD EPYC).", "ωB97X-D3(BJ) relaxations and vibrations, and single points in four functionals, in PySCF (9 atoms): 205 s on 4 vCPUs (AMD EPYC).", "search for a reaction's path, with the learned potential OrbMol-v2, 2 runs (26 atoms): 659 to 1,353 s each on 16 vCPUs (AMD EPYC, Intel Xeon).", "ωB97X-D3(BJ) saddle search and vibrations, and single points in four functionals, in PySCF (26 atoms): 4,602 s on 16 vCPUs (AMD EPYC).", "ωB97X-D3(BJ) relaxation of a complex, its vibrations, and single points in four functionals, in PySCF, 2 runs (26 atoms): 3,634 to 4,308 s each on 16 vCPUs (AMD EPYC, Intel Xeon).", "CCSD(T) in a triple-zeta basis, and MP2 in that and a quadruple-zeta one, in PySCF, 2 runs (11 to 15 atoms): 1,083 to 1,568 s each on 16 vCPUs (AMD EPYC).", "CCSD(T) in a triple-zeta basis, and MP2 in that and a quadruple-zeta one, in PySCF (17 atoms): 2,842 s on 32 vCPUs (AMD EPYC).", "CCSD(T) in a triple-zeta basis, and MP2 in that and a quadruple-zeta one, in PySCF (9 atoms): 350 s on 8 vCPUs (AMD EPYC)."]}